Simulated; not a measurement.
{"subject": "A substitution in water: the Si–O bond of Si(OH)₃–OH, attacked in water by H₃O⁺ (hydrolysis), with 3 further water molecules", "context": "The molecule can be a dissolved product of etching. The etchant is met in acid baths. Clusters and etchants are crossed systematically, so this needn't be a workable etch, and one step's rate isn't a film's etch rate.", "cluster_smiles": "O[Si:1](O)(O)[OH:2]", "etchant_smiles": "[OH3+:3]", "numbered_atoms": "1 is the centre, 2 leaves it, and 3 or an atom like it attacks. Protons on N, O, S and halogens are free to move, so the names are of the starting forms.", "total_charge": 1, "method": {"search": "A learned potential (OrbMol-v2), with a correction for the solvent that we fitted to DFT, searched at random for the complexes, intermediates and saddles, with protons passing directly or by way of the other molecules. It kept only paths on which the named etchant breaks the named bond, though a water may bind the centre too, and which leave the cluster's other bonds whole. So an attack by another of the molecules, on another bond or on a capping group may be faster. Most of that search ran on a quicker network that we taught to copy the potential, which then refined the lowest. All structures are closed shells, so no path by way of radicals, or of the solid's own electrons and holes, was searched.", "structures_and_vibrations": "B3LYP-D4 in PySCF, in a C-PCM continuum of water with SMD's radii (but at least 2 Å for metals), then converged the lowest candidates, followed each saddle downhill to both its ends by relaxations in short steps, and gave the vibrations, by differences of its forces. Its basis is def2-SVP on H to F, and def2-TZVP on heavier atoms without the main groups' f functions, with diffuse functions on N, chalcogens and halogens. Every structure, vibration and energy here is from DFT or beyond. ", "energies": "Final energies are single points by PySCF, in the def2-TZVPD basis with density fitting, in SMD's continuum of water at 25 °C, with SMD18's radii for Br and I and at least 2 Å for each metal. Elements past Kr have def2's scalar-relativistic core potentials, and there is no other relativity, no spin–orbit coupling and no counterpoise correction. The second continuum is C-PCM, with 1.2 times the van der Waals radii (1.32 Å for H, and at least 2.4 Å for metals) and no surface tensions. The values in a vacuum are on the same structures. There most ions with two or more negative charges don't bind their last electrons, which only the basis holds in. CCSD(T) is a composite estimate of its basis limit in a vacuum, with ωB97M-V's solvation energy added: Hartree–Fock in quadruple zeta, MP2's correlation extrapolated from triple and quadruple zeta (both by PySCF), and Psi4's DLPNO-CCSD(T) less its local MP2 in triple zeta, with its normal cut-offs, but for a tight one on pairs and looser ones on triples. The bases are jun-cc-pV(n+d)Z for H, B to F and Al to Cl, cc-pwCVnZ for the d block, and aug-cc-pwCVnZ less its highest diffuse shell for the heavier p block, with core potentials from Cu on. The d block's outer cores and the heavier p block's d shells are correlated, and other cores are frozen. On 14 small reactions of ours, the local approximation was 0.014 eV (0.6% of their mean size) from canonical CCSD(T) on average, and at most 0.04 eV (3%), and bound every complex a little too weakly.", "charges_and_bond_orders": "Charges, Wiberg's bond orders (both in intrinsic atomic orbitals) and frontier levels are ωB97M-V's in SMD. Atoms are numbered by their lines in that point's own structure, and angles are in degrees.", "free_energies": "A free energy adds to each method's energy the zero-point and thermal terms of a rigid rotor and harmonic oscillator, with Grimme's free-rotor entropy for soft modes, at 1 mol/L. Each state is the lowest arrangement that was found for it, with no symmetry number or entropy of conformers, so values are for one bond. Changes of conformer and of hydrogen bonds, the moves of protons away from an intermediate's centre or within the reactants' and products' complexes, and a metal's uptake of water are all taken to be fast.", "barriers_and_rates": "The barrier is the largest rise in free energy along the path, from the separate reactants, their complex, or any intermediate that is reached before that rise's top. B3LYP-D4, with estimated thermal terms, judges which minima off the path are so reached. But where such a minimum seemed deep enough to raise the barrier, and its way in lay within about 30 kJ/mol of that top, ωB97M-V at 25 °C settles it for all methods. Every method's barrier is along the path that is lowest by ωB97M-V, which needn't be its own lowest. Rates are Eyring's, with no tunnelling or recrossing. The continuum is that of pure water at 25 °C at every temperature, which is a rough stand-in for a hot or concentrated bath, and its own entropy is counted in the energy. Bringing molecules together costs a gas's entropy here, so a barrier from the separate reactants probably grows too fast with temperature, by roughly 15 kJ/mol in 100 K, and these rates give no reliable activation energy."}, "known_errors": "These calculations missed their check against measurements, in every method. On 31 measured rates of molecules in water, ωB97M-V's barriers are 13 kJ/mol (17%) off on average, which is over a hundredfold in rate. It orders 49 of 53 clearly different pairs of molecules' rates rightly, but its differences are about as far off as the measured ones are large. Against 19 etch rates of Si, Ge and their compounds, each taken as one site's barrier, it's 27 kJ/mol (30%) off, and orders only 16 of 21 clear pairs rightly, so it doesn't predict selectivities. Its 22 activation energies are 30 kJ/mol (51%) too low on average. No molecule tested an oxidation, fluoride's attack on Si, or any bond of Si or Ge but Si–O, and nothing tested HfO₂, ZrO₂, a low-k film or any III–V compound but AlN. For Si–O bonds, ωB97M-V's barriers are 13 kJ/mol (19%) too high on average for four methylsiloxanes with H₃O⁺ and OH⁻, but 30 (30%) too low against six etch rates of silica. H₃O⁺ has to stay beside the bond, and one of its own few waters attacks, so its barrier is probably higher than in a bath. Water's own path also runs in such a bath, so a barrier above water's doesn't mean that this etchant slows the step. In our own tests, three new searches in place of the one, with an earlier and less thorough way of following them up, moved 102 barriers by 4 kJ/mol (6%) on average, 13 of them by over 10, and by at most 26. Converging and vibrating the structures again in a triple-zeta basis on every atom moved 21 smaller cases' barriers by 1.2 kJ/mol (1.4%) on average, and by at most 4. The forces leave out the grid's response. Adding it, on a finer grid, moved 34 structures' free energies by 0.3 kJ/mol on average (0.4% of a typical barrier), and by at most 3.", "separate_reactants": {"about": "The zero of every level is the cluster alone at 1 mol/L, and the etchant together with its waters at 1 mol/L, each in the continuum.", "cluster": {"centre": "Si2", "centre's_charge": 1.97, "centre's_neighbours": [{"atoms": "Si2–O5", "group": "OH, which leaves", "length_ang": 1.635, "bond_order": 0.75, "charge": -0.92, "hydrogen_bonds_accepted": 0}, {"atoms": "Si2–O1", "group": "OH", "length_ang": 1.635, "bond_order": 0.75, "charge": -0.92, "hydrogen_bonds_accepted": 0, "angle_from_the_leaving_atom": 114}, {"atoms": "Si2–O3", "group": "OH", "length_ang": 1.635, "bond_order": 0.75, "charge": -0.92, "hydrogen_bonds_accepted": 0, "angle_from_the_leaving_atom": 101}, {"atoms": "Si2–O4", "group": "OH", "length_ang": 1.635, "bond_order": 0.75, "charge": -0.92, "hydrogen_bonds_accepted": 0, "angle_from_the_leaving_atom": 114}], "highest_filled_eV": -11.397, "lowest_empty_eV": 0.559}, "etchant_with_its_waters": {"molecules": "H₃O⁺ + 3 H₂O", "highest_filled_eV": -12.24, "imaginary_modes_counted_as_real_per_cm": ["30i"]}}, "mechanism": "associative: the centre takes a new group, and the bond breaks afterwards", "lowest_path_found": [{"point": "the reactants' complex", "molecules": "SiH₄O₄ + H₃O⁺ + 3 H₂O", "energy_without_thermal_terms_by_ωB97M-V_kJ_per_mol": -38.4, "centre": "Si2", "centre's_charge": 1.97, "centre's_neighbours": [{"atoms": "Si2–O5", "group": "OH, which leaves", "length_ang": 1.643, "bond_order": 0.72, "charge": -0.89, "hydrogen_bonds_accepted": 1}, {"atoms": "Si2–O1", "group": "OH", "length_ang": 1.618, "bond_order": 0.79, "charge": -0.93, "hydrogen_bonds_accepted": 0, "angle_from_the_leaving_atom": 114}, {"atoms": "Si2–O3", "group": "OH", "length_ang": 1.631, "bond_order": 0.76, "charge": -0.91, "hydrogen_bonds_accepted": 0, "angle_from_the_leaving_atom": 107}, {"atoms": "Si2–O4", "group": "OH", "length_ang": 1.644, "bond_order": 0.71, "charge": -0.89, "hydrogen_bonds_accepted": 1, "angle_from_the_leaving_atom": 106}]}, {"point": "saddle 1", "what": "Between the two ends of its descents, Si2–O7 forms and H21 moves from O9 to O5.", "unstable_mode_per_cm": "530i", "that_mode_mostly_changes": ["O5–H21", "O9–H21"], "free_energy_at_25_C_kJ_per_mol": {"ωB97M-V": 67.1, "PBE0-D3(BJ)": 65.9, "r²SCAN-D4": 60.6, "LC-ωPBE-D3(BJ)": 69.1, "CCSD(T)": 72.2, "ωB97M-V in C-PCM": 64.9}, "energy_without_thermal_terms_by_ωB97M-V_kJ_per_mol": 3.9, "centre": "Si2", "centre's_charge": 1.9, "centre's_neighbours": [{"atoms": "Si2–O5", "group": "OH, which leaves", "length_ang": 1.769, "bond_order": 0.52, "charge": -0.78, "hydrogen_bonds_accepted": 1}, {"atoms": "Si2–O1", "group": "OH", "length_ang": 1.648, "bond_order": 0.74, "charge": -0.91, "hydrogen_bonds_accepted": 0, "angle_from_the_leaving_atom": 92}, {"atoms": "Si2–O3", "group": "OH", "length_ang": 1.651, "bond_order": 0.73, "charge": -0.92, "hydrogen_bonds_accepted": 0, "angle_from_the_leaving_atom": 94}, {"atoms": "Si2–O4", "group": "OH", "length_ang": 1.654, "bond_order": 0.72, "charge": -0.89, "hydrogen_bonds_accepted": 1, "angle_from_the_leaving_atom": 95}, {"atoms": "Si2–O7", "group": "OH₂", "length_ang": 2.034, "bond_order": 0.33, "charge": -0.7, "hydrogen_bonds_accepted": 0, "angle_from_the_leaving_atom": 176}], "other_changing_bonds": [{"atoms": "O5–H21", "length_ang": 1.214, "bond_order": 0.41}, {"atoms": "O9–H21", "length_ang": 1.202, "bond_order": 0.42}], "other_imaginary_modes_counted_as_real_per_cm": ["4i"]}, {"point": "intermediate 1", "what": "an adduct", "molecules": "SiH₇O₅⁺ + 3 H₂O", "free_energy_at_25_C_kJ_per_mol": {"ωB97M-V": 63.7, "PBE0-D3(BJ)": 68.3, "r²SCAN-D4": 64.9, "LC-ωPBE-D3(BJ)": 67.8, "CCSD(T)": 64.7, "ωB97M-V in C-PCM": 60.1}, "energy_without_thermal_terms_by_ωB97M-V_kJ_per_mol": -4.3, "centre": "Si2", "centre's_charge": 1.9, "centre's_neighbours": [{"atoms": "Si2–O5", "group": "OH₂, which leaves", "length_ang": 1.853, "bond_order": 0.42, "charge": -0.69, "hydrogen_bonds_accepted": 0}, {"atoms": "Si2–O1", "group": "OH", "length_ang": 1.644, "bond_order": 0.75, "charge": -0.92, "hydrogen_bonds_accepted": 0, "angle_from_the_leaving_atom": 88}, {"atoms": "Si2–O3", "group": "OH", "length_ang": 1.644, "bond_order": 0.75, "charge": -0.93, "hydrogen_bonds_accepted": 0, "angle_from_the_leaving_atom": 88}, {"atoms": "Si2–O4", "group": "OH₂", "length_ang": 1.921, "bond_order": 0.4, "charge": -0.71, "hydrogen_bonds_accepted": 0, "angle_from_the_leaving_atom": 179}, {"atoms": "Si2–O9", "group": "OH", "length_ang": 1.654, "bond_order": 0.73, "charge": -0.92, "hydrogen_bonds_accepted": 0, "angle_from_the_leaving_atom": 90}]}, {"point": "saddle 2", "what": "Between the two ends of its descents, Si2–O5 breaks and H14 moves from O6 to O7.", "unstable_mode_per_cm": "478i", "that_mode_mostly_changes": ["O6–H14", "O7–H14"], "free_energy_at_25_C_kJ_per_mol": {"ωB97M-V": 66.4, "PBE0-D3(BJ)": 65.2, "r²SCAN-D4": 59.9, "LC-ωPBE-D3(BJ)": 68.3, "CCSD(T)": 71.3, "ωB97M-V in C-PCM": 63.8}, "energy_without_thermal_terms_by_ωB97M-V_kJ_per_mol": 3.4, "centre": "Si2", "centre's_charge": 1.91, "centre's_neighbours": [{"atoms": "Si2–O5", "group": "OH₂, which leaves", "length_ang": 2.028, "bond_order": 0.33, "charge": -0.7, "hydrogen_bonds_accepted": 0}, {"atoms": "Si2–O1", "group": "OH", "length_ang": 1.652, "bond_order": 0.73, "charge": -0.92, "hydrogen_bonds_accepted": 0, "angle_from_the_leaving_atom": 83}, {"atoms": "Si2–O3", "group": "OH", "length_ang": 1.663, "bond_order": 0.7, "charge": -0.88, "hydrogen_bonds_accepted": 1, "angle_from_the_leaving_atom": 86}, {"atoms": "Si2–O4", "group": "OH", "length_ang": 1.641, "bond_order": 0.76, "charge": -0.92, "hydrogen_bonds_accepted": 0, "angle_from_the_leaving_atom": 89}, {"atoms": "Si2–O6", "group": "OH", "length_ang": 1.768, "bond_order": 0.52, "charge": -0.78, "hydrogen_bonds_accepted": 1, "angle_from_the_leaving_atom": 178}], "other_changing_bonds": [{"atoms": "O6–H14", "length_ang": 1.207, "bond_order": 0.41}, {"atoms": "O7–H14", "length_ang": 1.206, "bond_order": 0.42}]}, {"point": "the products' complex", "molecules": "SiH₄O₄ + H₃O⁺ + 3 H₂O", "energy_without_thermal_terms_by_ωB97M-V_kJ_per_mol": -39.0, "centre": "Si2", "centre's_charge": 1.96, "centre's_neighbours": [{"atoms": "Si2–O5", "group": "OH₂, which leaves", "length_ang": 3.86, "bond_order": 0, "charge": -0.7, "hydrogen_bonds_accepted": 2}, {"atoms": "Si2–O1", "group": "OH", "length_ang": 1.635, "bond_order": 0.75, "charge": -0.92, "hydrogen_bonds_accepted": 0}, {"atoms": "Si2–O3", "group": "OH", "length_ang": 1.625, "bond_order": 0.78, "charge": -0.93, "hydrogen_bonds_accepted": 0}, {"atoms": "Si2–O4", "group": "OH", "length_ang": 1.624, "bond_order": 0.77, "charge": -0.94, "hydrogen_bonds_accepted": 0}, {"atoms": "Si2–O8", "group": "OH", "length_ang": 1.656, "bond_order": 0.69, "charge": -0.89, "hydrogen_bonds_accepted": 1}]}], "barrier": {"range_over_the_methods_kJ_per_mol": 7.3, "that_range_as_percent_of_ωB97M-V's_barrier": 11, "by_ωB97M-V_it_runs": "from the separate reactants to saddle 1", "its_parts_by_ωB97M-V_kJ_per_mol": {"energy_in_a_vacuum": -49.2, "the_continuum": 53.2, "zero_point_energy": 8.0, "thermal_enthalpy": -5.1, "minus_T_times_entropy": 60.3}, "the_same_rise_by_the_structures'_B3LYP-D4_kJ_per_mol": 73.7}, "rates": [{"celsius": 25, "barrier_by_ωB97M-V_kJ_per_mol": 67.1, "log10_of_the_rate_per_second_with_1_mol_per_L_of_etchant": {"ωB97M-V": 1.0, "PBE0-D3(BJ)": 0.8, "r²SCAN-D4": 1.4, "LC-ωPBE-D3(BJ)": 0.7, "CCSD(T)": 0.1, "ωB97M-V in C-PCM": 1.4}, "log10_of_the_dilute_rate_constant_from_the_separate_reactants_by_ωB97M-V_L_per_mol_s": 1.0}, {"celsius": 80, "barrier_by_ωB97M-V_kJ_per_mol": 77.9, "log10_of_the_rate_per_second_with_1_mol_per_L_of_etchant": {"ωB97M-V": 1.3, "PBE0-D3(BJ)": 1.3, "r²SCAN-D4": 1.8, "LC-ωPBE-D3(BJ)": 1.0, "CCSD(T)": 0.6, "ωB97M-V in C-PCM": 1.7}}, {"celsius": 160, "barrier_by_ωB97M-V_kJ_per_mol": 93.4, "log10_of_the_rate_per_second_with_1_mol_per_L_of_etchant": {"ωB97M-V": 1.7, "PBE0-D3(BJ)": 1.8, "r²SCAN-D4": 2.3, "LC-ωPBE-D3(BJ)": 1.5, "CCSD(T)": 1.1, "ωB97M-V in C-PCM": 2.0}}], "another_path": {"mechanism": "associative: the centre takes a new group, and the bond breaks afterwards", "points": ["the reactants' complex", {"point": "saddle 3", "what": "Between the two ends of its descents, Si2–O9 forms.", "unstable_mode_per_cm": "151i", "that_mode_mostly_changes": ["Si2–O9"], "free_energy_at_25_C_kJ_per_mol": {"ωB97M-V": 64.3, "PBE0-D3(BJ)": 68.2, "r²SCAN-D4": 64.6, "LC-ωPBE-D3(BJ)": 68.6, "CCSD(T)": 67.8, "ωB97M-V in C-PCM": 59.2}, "energy_without_thermal_terms_by_ωB97M-V_kJ_per_mol": 5.6, "centre": "Si2", "centre's_charge": 1.92, "centre's_neighbours": [{"atoms": "Si2–O5", "group": "OH, which leaves", "length_ang": 1.645, "bond_order": 0.74, "charge": -0.91, "hydrogen_bonds_accepted": 0}, {"atoms": "Si2–O1", "group": "OH", "length_ang": 1.625, "bond_order": 0.79, "charge": -0.92, "hydrogen_bonds_accepted": 0, "angle_from_the_leaving_atom": 118}, {"atoms": "Si2–O3", "group": "OH₂", "length_ang": 1.742, "bond_order": 0.53, "charge": -0.73, "hydrogen_bonds_accepted": 0, "angle_from_the_leaving_atom": 101}, {"atoms": "Si2–O4", "group": "OH", "length_ang": 1.638, "bond_order": 0.75, "charge": -0.91, "hydrogen_bonds_accepted": 0, "angle_from_the_leaving_atom": 117}, {"atoms": "Si2–O9", "group": "OH₂", "length_ang": 2.289, "bond_order": 0.22, "charge": -0.73, "hydrogen_bonds_accepted": 0, "angle_from_the_leaving_atom": 81}], "other_imaginary_modes_counted_as_real_per_cm": ["84i", "63i"]}, {"point": "intermediate 2", "what": "an adduct", "molecules": "SiH₇O₅⁺ + 3 H₂O", "free_energy_at_25_C_kJ_per_mol": {"ωB97M-V": 63.4, "PBE0-D3(BJ)": 68.1, "r²SCAN-D4": 64.6, "LC-ωPBE-D3(BJ)": 67.5, "CCSD(T)": 64.4, "ωB97M-V in C-PCM": 59.8}, "energy_without_thermal_terms_by_ωB97M-V_kJ_per_mol": -4.5, "centre": "Si2", "centre's_charge": 1.9, "centre's_neighbours": [{"atoms": "Si2–O5", "group": "OH, which leaves", "length_ang": 1.644, "bond_order": 0.75, "charge": -0.93, "hydrogen_bonds_accepted": 0}, {"atoms": "Si2–O1", "group": "OH₂", "length_ang": 1.854, "bond_order": 0.42, "charge": -0.69, "hydrogen_bonds_accepted": 0, "angle_from_the_leaving_atom": 88}, {"atoms": "Si2–O3", "group": "OH", "length_ang": 1.654, "bond_order": 0.73, "charge": -0.92, "hydrogen_bonds_accepted": 0, "angle_from_the_leaving_atom": 119}, {"atoms": "Si2–O4", "group": "OH", "length_ang": 1.644, "bond_order": 0.75, "charge": -0.93, "hydrogen_bonds_accepted": 0, "angle_from_the_leaving_atom": 123}, {"atoms": "Si2–O9", "group": "OH₂", "length_ang": 1.92, "bond_order": 0.41, "charge": -0.71, "hydrogen_bonds_accepted": 0, "angle_from_the_leaving_atom": 92}]}, {"point": "saddle 4", "what": "Between the two ends of its descents, H22 moves from O9 to O6.", "unstable_mode_per_cm": "448i", "that_mode_mostly_changes": ["O9–H22", "O6–H22"], "free_energy_at_25_C_kJ_per_mol": {"ωB97M-V": 71.3, "PBE0-D3(BJ)": 68.9, "r²SCAN-D4": 63.4, "LC-ωPBE-D3(BJ)": 71.0, "CCSD(T)": 75.9, "ωB97M-V in C-PCM": 72.4}, "energy_without_thermal_terms_by_ωB97M-V_kJ_per_mol": 5.7, "note": "By ωB97M-V, with the thermal terms, it lies under a neighbouring minimum, and so is no barrier from that side.", "centre": "Si2", "centre's_charge": 1.9, "centre's_neighbours": [{"atoms": "Si2–O5", "group": "OH, which leaves", "length_ang": 1.652, "bond_order": 0.74, "charge": -0.91, "hydrogen_bonds_accepted": 0}, {"atoms": "Si2–O1", "group": "OH", "length_ang": 1.654, "bond_order": 0.73, "charge": -0.92, "hydrogen_bonds_accepted": 0, "angle_from_the_leaving_atom": 124}, {"atoms": "Si2–O3", "group": "OH", "length_ang": 1.668, "bond_order": 0.69, "charge": -0.88, "hydrogen_bonds_accepted": 1, "angle_from_the_leaving_atom": 118}, {"atoms": "Si2–O4", "group": "OH₂", "length_ang": 1.959, "bond_order": 0.37, "charge": -0.7, "hydrogen_bonds_accepted": 0, "angle_from_the_leaving_atom": 88}, {"atoms": "Si2–O9", "group": "OH", "length_ang": 1.77, "bond_order": 0.52, "charge": -0.79, "hydrogen_bonds_accepted": 1, "angle_from_the_leaving_atom": 91}], "other_changing_bonds": [{"atoms": "O6–H22", "length_ang": 1.175, "bond_order": 0.45}, {"atoms": "O9–H22", "length_ang": 1.241, "bond_order": 0.38}]}, {"point": "intermediate 3", "what": "an adduct", "molecules": "SiH₆O₅ + H₃O⁺ + 2 H₂O", "free_energy_at_25_C_kJ_per_mol": {"ωB97M-V": 73.6, "PBE0-D3(BJ)": 72.3, "r²SCAN-D4": 67.0, "LC-ωPBE-D3(BJ)": 74.8, "CCSD(T)": 78.3, "ωB97M-V in C-PCM": 76.7}, "energy_without_thermal_terms_by_ωB97M-V_kJ_per_mol": 5.4, "centre": "Si2", "centre's_charge": 1.9, "centre's_neighbours": [{"atoms": "Si2–O5", "group": "OH, which leaves", "length_ang": 1.736, "bond_order": 0.57, "charge": -0.84, "hydrogen_bonds_accepted": 1}, {"atoms": "Si2–O1", "group": "OH", "length_ang": 1.654, "bond_order": 0.74, "charge": -0.91, "hydrogen_bonds_accepted": 0, "angle_from_the_leaving_atom": 93}, {"atoms": "Si2–O3", "group": "OH", "length_ang": 1.655, "bond_order": 0.72, "charge": -0.92, "hydrogen_bonds_accepted": 0, "angle_from_the_leaving_atom": 95}, {"atoms": "Si2–O4", "group": "OH", "length_ang": 1.669, "bond_order": 0.69, "charge": -0.88, "hydrogen_bonds_accepted": 1, "angle_from_the_leaving_atom": 95}, {"atoms": "Si2–O7", "group": "OH₂", "length_ang": 2.029, "bond_order": 0.33, "charge": -0.71, "hydrogen_bonds_accepted": 0, "angle_from_the_leaving_atom": 177}]}, {"point": "saddle 5", "what": "Between the two ends of its descents, H21 moves from O9 to O5.", "unstable_mode_per_cm": "458i", "that_mode_mostly_changes": ["O5–H21", "O9–H21"], "free_energy_at_25_C_kJ_per_mol": {"ωB97M-V": 69.7, "PBE0-D3(BJ)": 67.4, "r²SCAN-D4": 61.8, "LC-ωPBE-D3(BJ)": 69.5, "CCSD(T)": 74.5, "ωB97M-V in C-PCM": 71.1}, "energy_without_thermal_terms_by_ωB97M-V_kJ_per_mol": 5.3, "note": "By ωB97M-V, with the thermal terms, it lies under a neighbouring minimum, and so is no barrier from that side.", "centre": "Si2", "centre's_charge": 1.9, "centre's_neighbours": [{"atoms": "Si2–O5", "group": "OH, which leaves", "length_ang": 1.77, "bond_order": 0.52, "charge": -0.79, "hydrogen_bonds_accepted": 1}, {"atoms": "Si2–O1", "group": "OH", "length_ang": 1.653, "bond_order": 0.74, "charge": -0.91, "hydrogen_bonds_accepted": 0, "angle_from_the_leaving_atom": 91}, {"atoms": "Si2–O3", "group": "OH", "length_ang": 1.653, "bond_order": 0.73, "charge": -0.92, "hydrogen_bonds_accepted": 0, "angle_from_the_leaving_atom": 94}, {"atoms": "Si2–O4", "group": "OH", "length_ang": 1.666, "bond_order": 0.69, "charge": -0.88, "hydrogen_bonds_accepted": 1, "angle_from_the_leaving_atom": 94}, {"atoms": "Si2–O7", "group": "OH₂", "length_ang": 1.963, "bond_order": 0.36, "charge": -0.7, "hydrogen_bonds_accepted": 0, "angle_from_the_leaving_atom": 178}], "other_changing_bonds": [{"atoms": "O5–H21", "length_ang": 1.234, "bond_order": 0.39}, {"atoms": "O9–H21", "length_ang": 1.181, "bond_order": 0.44}], "other_imaginary_modes_counted_as_real_per_cm": ["90i"]}, "intermediate 1", "saddle 2", "the products' complex"], "barrier_at_25_C_kJ_per_mol": {"ωB97M-V": 73.6, "PBE0-D3(BJ)": 72.3, "r²SCAN-D4": 67.0, "LC-ωPBE-D3(BJ)": 74.8, "CCSD(T)": 78.3, "ωB97M-V in C-PCM": 76.7}}, "other_saddles_or_held_points": {"about": "These are the structures' own B3LYP-D4 energies, with no thermal terms, above the reactants' complex. None is on the paths above.", "list": [{"between": ["intermediate 2", "intermediate 1"], "is_a_saddle": true, "energy_kJ_per_mol": 80.5, "changing_bonds_ang": ["O–H 1.31", "O–H 1.73", "O–H 1.13"]}]}, "starts_in_the_search": 8942, "series": ["Si–OH, with OH or OSiH₃ on the centre, in which what changes is the number of OSiH₃ groups on the centre", "Si–OH, with OH or F on the centre, in which what changes is the number of F groups on the centre", "Si(OH)₃ bound to a precursor's leftover group, in which what changes is the group that leaves", "Si–OH, with OH or CH₃ on the centre, in which what changes is the number of CH₃ groups on the centre", "Si(OH)₃–OH with each etchant"], "structures_ang": {"the separate cluster": ["O -0.570 -1.533 0.011", "Si 0.000 -0.001 0.001", "O -1.111 1.107 -0.460", "O 1.263 -0.134 -1.029", "O 0.416 0.558 1.480", "H -1.345 -1.737 0.555", "H -1.536 1.007 -1.324", "H 1.793 0.654 -1.218", "H 1.091 0.079 1.984"], "the reactants' complex": ["O -1.459 1.044 -0.891", "Si -1.804 -0.466 -0.425", "O -3.329 -0.842 -0.866", "O -1.581 -0.552 1.202", "O -0.825 -1.613 -1.077", "O 1.705 -1.974 -0.022", "O 2.126 0.439 0.684", "O 0.421 0.757 2.544", "O 1.112 1.889 -1.262", "H -0.527 1.353 -1.009", "H -4.055 -0.237 -0.653", "H -1.806 -1.375 1.664", "H 0.824 -1.942 -0.463", "H 0.188 1.687 2.696", "H 2.324 -2.301 -0.693", "H -0.377 0.346 2.133", "H 1.806 1.015 -0.079", "H 2.000 -0.544 0.387", "H -0.888 -1.809 -2.025", "H 1.466 0.603 1.466", "H 1.444 1.677 -2.150", "H 1.235 2.847 -1.161"], "saddle 1": ["O -1.634 1.362 -1.524", "Si -0.316 0.623 -0.866", "O 1.159 0.621 -1.609", "O -0.548 -0.399 0.414", "O 0.051 2.035 0.135", "O 1.205 -0.400 2.554", "O -0.687 -0.926 -2.130", "O -1.468 -2.870 -0.502", "O 1.806 2.005 1.793", "H -2.130 0.852 -2.180", "H 1.725 1.387 -1.430", "H -0.858 -1.314 0.249", "H -0.713 2.531 0.470", "H 1.895 -1.067 2.410", "H -0.971 -3.700 -0.425", "H 0.570 -0.510 1.806", "H -1.007 -1.769 -1.707", "H 0.070 -1.157 -2.694", "H -2.405 -3.114 -0.434", "H 1.684 1.087 2.209", "H 0.929 2.058 0.972", "H 1.641 2.663 2.489"], "intermediate 1": ["O 1.207 1.549 -0.061", "Si 0.624 0.014 0.007", "O -0.320 -0.521 1.243", "O -0.910 0.485 -1.050", "O 2.093 -0.421 1.049", "O -0.575 3.026 -1.671", "O -2.982 -0.426 0.294", "O 2.317 -2.812 1.953", "O 1.104 -1.073 -1.143", "H 0.724 2.214 -0.590", "H -1.287 -0.555 1.110", "H -0.961 1.431 -1.367", "H -1.168 3.708 -1.319", "H 2.963 -0.147 0.713", "H 2.174 -1.378 1.401", "H -0.391 3.282 -2.589", "H -3.453 -1.212 -0.026", "H -3.666 0.177 0.626", "H 2.020 -3.471 1.304", "H 1.752 -2.954 2.730", "H -1.801 0.216 -0.686", "H 0.536 -1.130 -1.925"], "saddle 2": ["O 0.056 0.677 -1.739", "Si 0.349 0.321 -0.153", "O -0.880 -0.396 0.708", "O 1.644 0.898 0.672", "O -0.617 2.075 0.172", "O 1.168 -1.205 -0.507", "O 0.069 -3.132 -1.455", "O 1.033 3.411 1.756", "O -2.117 -2.725 -0.118", "H 0.438 0.067 -2.388", "H -1.555 0.210 1.048", "H 1.599 1.774 1.106", "H -0.863 2.543 -0.644", "H 0.636 -2.165 -1.010", "H 1.823 -1.505 0.143", "H -0.146 2.729 0.759", "H -0.841 -3.102 -1.005", "H -0.079 -3.017 -2.409", "H 0.832 3.536 2.698", "H 1.453 4.236 1.463", "H -1.748 -1.899 0.277", "H -2.254 -3.332 0.626"], "the products' complex": ["O -0.984 3.360 0.887", "Si -0.528 1.853 0.449", "O 0.278 1.294 1.744", "O -1.841 0.992 0.033", "O -1.906 -1.745 0.215", "O 1.927 -0.884 1.446", "O 0.850 -0.354 -2.399", "O 0.434 1.882 -0.899", "O 0.591 -2.002 -0.509", "H -1.561 3.866 0.296", "H 0.883 0.521 1.651", "H -1.859 0.009 0.102", "H -2.546 -2.169 -0.382", "H 2.840 -0.648 1.208", "H 1.139 -1.615 0.249", "H 2.003 -1.433 2.244", "H 0.671 0.509 -1.950", "H 0.165 -0.447 -3.080", "H 1.250 2.406 -0.869", "H -2.119 -2.079 1.102", "H 0.691 -1.351 -1.322", "H -0.377 -1.966 -0.219"], "saddle 3": ["O 0.986 0.511 -0.727", "Si -0.095 -0.478 -0.026", "O -1.244 0.780 0.334", "O -1.147 -1.351 -0.927", "O 0.239 -1.038 1.484", "O 3.375 -0.620 -1.480", "O -0.633 3.174 0.924", "O -3.707 0.398 0.823", "O 1.332 -2.182 -0.575", "H 1.877 0.192 -0.997", "H 2.192 -1.845 -0.918", "H -0.824 -2.206 -1.246", "H -0.972 1.744 0.570", "H 4.182 -0.456 -0.967", "H 0.129 3.223 1.525", "H 3.645 -0.585 -2.412", "H -2.240 0.601 0.529", "H -0.366 3.679 0.138", "H -4.189 0.089 0.038", "H -3.846 -0.294 1.491", "H 1.550 -2.717 0.205", "H -0.246 -0.619 2.212"], "intermediate 2": ["O 0.590 1.083 -2.035", "Si 0.326 0.052 -0.517", "O -0.189 -1.210 -1.455", "O -0.779 1.170 -0.037", "O 1.934 0.206 -0.210", "O 2.465 -1.323 2.094", "O -1.918 0.181 2.350", "O -1.430 1.564 -3.545", "O 0.059 -0.995 1.070", "H 1.335 0.829 -2.606", "H -0.439 -2.011 -0.972", "H -1.288 1.004 0.780", "H 2.314 -0.259 0.560", "H 2.701 -0.938 2.953", "H 0.875 -1.216 1.602", "H 2.891 -2.195 2.068", "H -2.789 -0.246 2.395", "H -1.774 0.582 3.221", "H -2.054 0.819 -3.551", "H -1.948 2.320 -3.222", "H -0.663 -0.689 1.690", "H -0.219 1.271 -2.633"], "saddle 4": ["O -1.200 -0.445 1.579", "Si 0.259 -0.165 0.853", "O 0.271 0.007 -0.806", "O 0.298 -2.114 0.662", "O 1.713 -0.275 1.630", "O -1.427 3.059 0.139", "O 2.074 -3.185 -0.906", "O -1.447 1.759 -2.090", "O 0.197 1.580 1.142", "H -1.630 0.328 1.974", "H 0.337 -0.803 -1.333", "H -0.560 -2.546 0.515", "H 2.093 -1.156 1.755", "H -2.271 3.025 0.621", "H 0.975 -2.546 0.041", "H -1.577 2.627 -0.772", "H 1.757 -3.285 -1.818", "H 2.855 -2.612 -0.977", "H -0.848 1.064 -1.726", "H -2.270 1.298 -2.318", "H 1.052 2.037 1.177", "H -0.650 2.348 0.659"], "intermediate 3": ["O -1.985 0.723 -0.625", "Si -0.375 0.351 -0.535", "O 0.646 0.550 -1.822", "O 0.141 -0.598 0.737", "O 0.031 1.860 0.221", "O 2.432 -0.012 2.130", "O -0.768 -1.407 -1.470", "O -2.861 -2.760 -0.634", "O 2.245 2.330 1.229", "H -2.588 0.067 -1.000", "H 1.065 1.421 -1.875", "H 0.113 -1.556 0.597", "H -0.652 2.237 0.795", "H 1.623 -0.332 1.657", "H -2.851 -2.836 0.334", "H 3.166 -0.546 1.787", "H -0.787 -1.361 -2.439", "H -1.572 -1.939 -1.176", "H -3.692 -2.299 -0.835", "H 2.904 2.537 0.543", "H 1.296 2.181 0.756", "H 2.467 1.388 1.625"], "saddle 5": ["O -1.974 0.732 -0.616", "Si -0.379 0.307 -0.528", "O 0.668 0.536 -1.787", "O 0.127 -0.594 0.779", "O 0.024 1.850 0.240", "O 2.476 -0.004 2.132", "O -0.759 -1.395 -1.431", "O -2.784 -2.786 -0.575", "O 2.208 2.364 1.131", "H -2.596 0.091 -0.988", "H 1.077 1.412 -1.840", "H 0.094 -1.558 0.680", "H -0.650 2.219 0.832", "H 1.659 -0.321 1.678", "H -2.900 -2.653 0.380", "H 3.196 -0.554 1.785", "H -0.768 -1.365 -2.402", "H -1.555 -1.945 -1.127", "H -3.626 -2.501 -0.968", "H 2.836 2.556 0.414", "H 1.144 2.139 0.671", "H 2.479 1.473 1.542"]}, "run_times": ["search by a learned potential (OrbMol-v2) plus a model of solvation, 3 runs (13 to 22 atoms): 116 to 1,200 s each on 16 vCPUs (AMD EPYC, Intel Xeon).", "convergence of saddles, with the descents to their ends, by B3LYP-D4 in C-PCM water, in PySCF, 9 runs (22 atoms): 167 to 641 s each on 8 vCPUs (AMD EPYC, Intel Xeon).", "relaxation of the lowest candidates by B3LYP-D4 in C-PCM water, in PySCF, 7 runs (22 atoms): 81 to 289 s each on 8 vCPUs (AMD EPYC, Intel Xeon).", "vibrations by B3LYP-D4 in C-PCM water, in PySCF, 10 runs (22 atoms): 295 to 412 s each on 16 vCPUs (AMD EPYC, Intel Xeon).", "def2-TZVPD single points in PySCF, in four functionals in SMD water, and in ωB97M-V also in C-PCM and a vacuum, 16 runs (3 to 22 atoms): 18 to 629 s each on 4 vCPUs (AMD EPYC, Intel Xeon).", "search by a learned potential (OrbMol-v2) plus a model of solvation, 2 runs (3 to 9 atoms): 10 to 208 s each on 4 vCPUs (AMD EPYC).", "relaxation of the lowest candidates by B3LYP-D4 in C-PCM water, in PySCF, 3 runs (3 to 13 atoms): 17 to 107 s each on 4 vCPUs (AMD EPYC).", "vibrations by B3LYP-D4 in C-PCM water, in PySCF, 3 runs (3 to 13 atoms): 7 to 149 s each on 4 vCPUs (AMD EPYC, Intel Xeon)."]}